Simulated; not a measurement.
{"title": "Diffusion of Rh through IrO₂, as an interstitial", "series": ["Guests in IrO₂, between the sites", "Rh in conducting borides, oxides and phosphides, between the sites"], "method": "Plane-wave PAW DFT in our DFT code, in a neutral periodic cell of the ideal crystal, of fixed size, at 0 K, with no zero-point energy or spin–orbit coupling. The learned potential PET-MAD-S 1.6 proposed starting structures, and gives none of the values. r²SCAN relaxed them with quicker settings: a 2×2×2 k-mesh, a smearing of 0.2 eV, coarser grids, larger cores for a host's late metals, and plane waves that fade out around 390 eV. r²SCAN's energies are single points at those structures, on a 5×5×5 mesh (interpolated from a coarser one) with that cutoff at 570 eV and a search for lower electronic and magnetic states, and are extrapolated from a smearing of 0.1 eV to none. PBEsol, RPBE and optB86b-vdW gave single points on the coarse mesh, with spin only where r²SCAN has moments and with those structures stretched to each one's own lattice, and take r²SCAN's correction for the mesh.", "search": "The potential found 7 forms and tried 33 paths between them. r²SCAN then made 11 relaxations, screened the saddles that could matter by single points, and made 4 climbing-image elastic bands, from bent starts. No saddle's vibrations were calculated. The search lets the guest push out a host atom that stays near, but adds no other defect to the ideal crystal. This is diffusion through the perfect lattice, while in a real film grain boundaries are often much faster.", "definitions": "The migration barrier is the highest saddle of the lowest path found on which the guest can travel without end, over the defect's lowest form. The highest saddle over the guest's own element is the solution energy plus the barrier. The guest comes from face-centred cubic Rh. A relaxation volume is by how much the defect would swell the crystal at a fixed shape (which the bulk modulus also assumes), and directions are on the conventional cell's three axes.", "known_errors": "Interstitials' barriers in compounds haven't been checked against measurements. In tests, a final mesh 1.6 times as dense moved 9 barriers by 0.01 eV on average (0.4% of their size, and 0.03 eV at most), and 21 vacancies' formation energies by 0.03 eV on average (1.4% of their size, and 0.13 eV at most). Cells of twice the size moved 14 barriers by 0.09 eV on average (3.0% of their size, and 0.39 eV at most), and 12 vacancies' formation energies by 0.07 eV on average (2.3% of their size, and 0.29 eV at most). VASP in our DFT code's place moved 7 barriers by 0.01 eV on average (0.3% of their size, and 0.02 eV at most), and 4 vacancies' formation energies by 0.01 eV on average (0.3% of their size, and 0.02 eV at most). The search can miss a lower path or form. Of 53 routes that a test searched again, twice as hard and with other potentials, 4 ended with a saddle or a resting form over 0.1 eV lower, and 2 with one that much higher, by up to 23% of the barrier. ", "host": {"name": "IrO₂", "structure": "rutile", "space_group": "P4_2/mnm (136)", "r²SCAN lattice constants, Å": [4.488, 4.488, 3.161], "r²SCAN bulk modulus, GPa": 305, "supercell": "144 sites, at least 12.69 Å from their images", "formation energy, eV per atom": {"r²SCAN": -0.95, "PBEsol": -0.88, "RPBE": -0.61, "optB86b-vdW": -0.95}, "r²SCAN mean Bader charges, e": {"Ir": 1.86, "O": -0.93}, "r²SCAN chemical potentials, in eV from the pure elements'": {"Ir-rich": {"Ir": 0.0, "O": -1.43}, "O-rich": {"Ir": -2.86, "O": 0.0}}}, "values": {"migration barrier, eV": {"r²SCAN": 0.15, "PBEsol": 0.18, "RPBE": 0.19, "optB86b-vdW": 0.18}, "solution energy, eV": {"r²SCAN": 4.92, "PBEsol": 5.16, "RPBE": 4.98, "optB86b-vdW": 4.99}, "highest saddle over the guest's own element, eV": {"r²SCAN": 5.06, "PBEsol": 5.35, "RPBE": 5.17, "optB86b-vdW": 5.17}, "directions": "That barrier is for travel along [0 0 1] or any equivalent.", "migration barrier in all three dimensions, eV": {"r²SCAN": 1.89, "PBEsol": 1.82, "RPBE": 1.67, "optB86b-vdW": 1.76}, "agreement": "r²SCAN, PBEsol, RPBE and optB86b-vdW put the migration barrier from 0.15 to 0.19 eV, a spread of 27% of r²SCAN's value."}, "rates": {"about": "Each is log₁₀ of a rate in s⁻¹, as ν exp(−E/kT) with that functional's energy. ν is 3.4 THz, the frequency in a sine-shaped well of the limiting hop's r²SCAN height, length and mass. That leaves out the entropy and the number of equivalent hops, which can add two or more decades, and an error of 0.1 eV is 0.75 decades at 400 °C. Where the barrier is under a few kT, this law doesn't hold.", "one interstitial's passages over the highest saddle": {"100 °C": {"r²SCAN": 10.6, "PBEsol": 10.1, "RPBE": 9.9, "optB86b-vdW": 10.1}, "400 °C": {"r²SCAN": 11.4, "PBEsol": 11.2, "RPBE": 11.1, "optB86b-vdW": 11.2}, "800 °C": {"r²SCAN": 11.8, "PBEsol": 11.7, "RPBE": 11.6, "optB86b-vdW": 11.7}}}, "the lowest form, in r²SCAN": {"form": "The guest lies off the sites, 1.81 Å from the nearest.", "guest's nearest atoms' distances, Å": {"O": [2.03, 2.03, 2.04, 2.04], "Ir": [2.49, 2.49, 2.49, 2.49]}, "guest's Bader charge, e": 0.89, "guest's Bader volume, Å³": 11.7, "guest's moment, μB": 0.0, "relaxation volume, Å³": 13.6, "atoms around the guest (x y z from it, Å)": "O 1.55 -1.00 0.87; O -1.55 1.00 0.87; O -1.00 -1.55 -0.86; O 1.00 1.55 -0.86; Ir -2.35 0.04 -0.83; Ir 2.35 -0.04 -0.83; Ir -0.04 -2.35 0.83; Ir 0.04 2.35 0.83; O -1.41 0.91 -2.40; O 1.41 -0.91 -2.40; O -0.91 -1.41 2.40; O 0.91 1.41 2.40; Ir -0.01 -2.30 -2.40; Ir 0.01 2.30 -2.40; Ir -2.30 0.01 2.40; Ir 2.30 -0.01 2.40; O -3.15 -0.84 0.79; O 0.84 -3.15 -0.79; O 3.15 0.84 0.79; O -0.84 3.15 -0.79"}, "the highest saddle, in r²SCAN": {"on a hop in which": "the guest moves 0.79 Å", "guest's nearest atoms' distances, Å": {"O": [2.01, 2.01, 2.14, 2.15], "Ir": [2.45, 2.45]}, "guest's Bader charge, e": 0.91, "guest's Bader volume, Å³": 11.9, "guest's moment, μB": 0.99, "relaxation volume, Å³": 13.0, "atoms around the guest (x y z from it, Å)": "O 1.10 -1.61 0.47; O -1.10 1.61 0.47; O 1.51 0.96 -1.17; O -1.51 -0.97 -1.17; Ir -2.40 -0.03 0.48; Ir 2.40 0.03 0.48; Ir -0.03 2.34 -1.17; Ir 0.03 -2.35 -1.17; O 1.46 0.91 2.06; O -1.46 -0.92 2.06; Ir -0.02 2.28 2.05; Ir 0.02 -2.29 2.05; O -0.88 1.40 -2.73; O 0.88 -1.40 -2.72; O 0.83 3.15 0.45; O -0.83 -3.16 0.45; O -3.17 0.84 -1.14; O 3.17 -0.84 -1.14"}, "path": {"about": "Energies here are r²SCAN's with the quicker settings, over form A, which is the lowest with the final ones. These hops can be repeated without end, and each round advances the guest by 1.58 Å along [0 0 1] on average.", "forms": {"A": {"energy, eV": 0.0, "form": "The guest lies off the sites, 1.81 Å from the nearest."}, "B": {"energy, eV": 0.0, "form": "The guest lies off the sites, 1.63 Å from the nearest."}}, "hops": [{"from": "A", "to": "B", "in which": "the guest moves 0.79 Å", "top, eV": 0.15}, {"from": "B", "to": "A", "in which": "the guest moves 0.79 Å", "top, eV": 0.15}]}, "run_times": ["r²SCAN relaxation of the perfect supercell, in our DFT code (144 atoms): 59 s on 16 vCPUs (AMD EPYC).", "r²SCAN single points at the full cutoff, on the fine mesh with a search for lower electronic states, and on the coarse mesh, in our DFT code (144 atoms): 539 s on 32 vCPUs (AMD EPYC).", "single points in PBEsol, RPBE, optB86b-vdW, in our DFT code (144 atoms): 159 s on 8 vCPUs (AMD EPYC).", "relaxations of a reference crystal or molecule in each functional, in our DFT code, 8 runs (1 to 6 atoms): 8 to 71 s each on 8 vCPUs (AMD EPYC, Intel Xeon).", "a search for forms and paths with the learned potential PET-MAD-S 1.6, which only proposes structures (145 atoms): 672 s on 8 vCPUs (Intel Xeon).", "a stretch of the search for the lowest path, which is many r²SCAN relaxations and elastic bands, in our DFT code (145 atoms): 397 s on one H100.", "r²SCAN single points at the full cutoff, on the fine mesh with a search for lower electronic states, and on the coarse mesh, in our DFT code, 3 runs (145 atoms): 54 to 90 s each on one H100.", "single points in PBEsol, RPBE, optB86b-vdW, in our DFT code (145 atoms): 121 s on one H100."]}